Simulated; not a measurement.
{"material": "Fm-3m PtIn₂(111) on P4/nmm WO₃(001)", "family": "metals on semiconductors and insulators", "design": {"substrate": "WO3", "film": "PtIn2", "fit": 1}, "method": "One abrupt interface between two stoichiometric slabs in vacuum, at 0 K, with the film strained to the substrate. Indices are on the axes of each space group's standard setting. Each crystal was relaxed beforehand in r²SCAN+rVV10 in VASP. The learned potential PET-MAD ranked its faces and endings, and with D3 chose the arrangement, and but for magnetic metals and some other magnets set the film's thinning and inner displacements and each slab's far face, which DFT holds as they are. r²SCAN+rVV10 in our DFT code (PAW, 480 eV, dipole correction) relaxed up to 6 Å on each side of the interface, and the same atoms of each slab alone, for up to three pairs of endings. The values are those of the pair with the highest work of separation less the cost of its two cuts, which is the potential's less what the bare slabs gain in DFT. Band edges are those of the unstrained bulk crystals in HSE06, plus any spin–orbit shift from r²SCAN in VASP, lined up by the atoms' potentials in each slab's middle, and followed to the interface along any field there.", "check_against_measurements": {"summary": "The barriers were compared with published measurements on 249 pairs, whatever face was measured and with a pair's two barriers related by its measured gap, and were 0.45 eV off for electrons and 0.53 for holes (root mean square), with the largest misses on wide gaps. Their differences between two substrates under one metal beat predicting none, though for electrons only narrowly without the gaps of over 5 eV, but those between two metals on one substrate didn't: they were 0.44 eV off against 0.38, though 70% of those measured at 0.2 eV or more had the right sign. The works were compared with those of 62 pairs, mostly from liquid drops on ceramics or glass and then raised by 28% (the median by which the solid metals' calculated surface energies exceed their liquids' measured surface tensions), and were 0.76 J/m² too high on average, most of all on nitrides, SiC and diamond, and their differences were worse than predicting none (1.04 against 0.54 J/m²). The dipole is unchecked. Where two metals' barriers were calculated to differ by 0.65 eV or more, the measured difference was typically a third of that, so a ranking of metals is the calculation's, and may not hold in real contacts. The 25 electron barriers that were calculated at 0.6 eV or less, with 1.5 eV or more for holes, were 0.5 eV too low on average. About a fifth of the library was added after this comparison: most of its magnets, ordered alloys and semimetals, every crystal of over 24 atoms, and those with Pr, Nd or a noble gas. Eleven electron barriers with those metals, seven of them Cr's, were then 0.77 eV off, or 0.43 without Cr on BN, which was 2.2 eV too low. Three more were stopped unfinished.", "properties": {"electron barrier": {"bar": "missed, with an error in a change of substrate of 0.63 eV, against a bar of 0.40 and 1.31 for predicting no change", "least_change_taken_as_resolved": "0.65 eV"}, "hole barrier": {"bar": "missed, with an error in a change of substrate of 0.80 eV, against a bar of 0.40 and 1.71 for predicting no change", "least_change_taken_as_resolved": "0.8 eV"}}, "failed": {"a barrier's change between two metals on one substrate": "an error of 0.44 eV, against a bar of 0.40 and 0.38 for predicting no change", "work of separation": "an error in a change of 1.04 J/m², against a bar of 0.45 and 0.54 for predicting no change"}}, "known_limit": "Against measurements of liquid metals on crystals with a gap, this method's works of separation did worse than predicting no change. They are those of ideal, clean faces, and can be many times the measured ones, above all on diamond, SiC and nitrides.", "warnings": ["Nothing tests how far the two crystals would react in time, or whether this interface could be grown. Other faces, endings or oxygen contents can give very different values."], "caution": "Some of these results are doubtful; see the notes after them.", "substrate": {"formula": "WO3", "space_group": "P4/nmm", "lattice_lengths_A": [5.302, 5.302, 3.92], "face": "(001)", "cells_in_the_ending": 1, "outer_planes_before_relaxing": "O, WO₄ at 2.0 Å, W at 2.3 Å (the cut goes through a plane of O₂, and leaves it partly filled, with O)", "on_the_relaxed_bare_face": "each element's outermost atom lies at a depth of 0.0 Å for O and 1.7 Å for W", "hse06_gap_eV": 1.66, "r2scan_rvv10_gap_without_spin_orbit_coupling_eV": 0.94, "spin_orbit_coupling_included": true, "bare_ionisation_energy_eV": 8.55, "bare_electron_affinity_eV": 6.88}, "film": {"formula": "PtIn2", "space_group": "Fm-3m", "lattice_lengths_A": [6.387, 6.387, 6.387], "face": "(111)", "cells_in_the_ending": 1, "outer_planes_before_relaxing": "In, Pt at 0.9 Å, In at 1.8 Å", "on_the_relaxed_bare_face": "each element's outermost atom lies at a depth of 0.0 Å for In and 1.0 Å for Pt", "note": "The lattice lengths are the unstrained crystal's, and the bare levels the strained film's.", "bare_work_function_eV": 4.19}, "fit": "5 cells of PtIn₂(111) on 3 of WO₃(001), with [1-21] along [110], in 84.3 Å² and 204 atoms; the film is strained by −0.4% and −4.1% in the plane and +3.1% along its normal", "values": {"electron_barrier_eV": -0.41, "hole_barrier_eV": 2.08, "work_of_separation_J_per_m2": 0.68, "shortest_distance_across_A": 2.09, "interface_dipole_eV": -2.28}, "standard_errors": {"electron_barrier_eV": 0.41, "hole_barrier_eV": 0.41, "interface_dipole_eV": 0.41}, "definitions": {"electron_barrier_eV": "The substrate's conduction edge less the Fermi level.", "hole_barrier_eV": "The Fermi level less the substrate's valence edge.", "work_of_separation_J_per_m2": "The energy to part the interface into two relaxed slabs, with the film still strained.", "shortest_distance_across_A": "The shortest distance between an atom of the substrate and one of the film.", "interface_dipole_eV": "How far joining raises the film's levels against the substrate's, from where a common vacuum level puts them.", "standard_errors": "Rough allowances for tied endings, a field in a slab, charge in r²SCAN's bands or a semimetal's gap on the k-mesh. They aren't statistical, and leave out the method's own error."}, "search": ["the learned potential PET-MAD, with D3's dispersion, relaxed 32 placings, and has a work of separation of 0.67 J/m² for this one", "WO₃ ends, before relaxing and in one cell of its face, in O, WO₄ at 2.0 Å, W at 2.3 Å (the cut goes through a plane of O₂, and leaves it partly filled, with O)", "PtIn₂ ends, before relaxing and in one cell of its face, in In, Pt at 0.9 Å, In at 1.8 Å"], "other_endings": [], "bonding": "shortest distance across 2.09 Å (In–O, the film's atom first); contacts within 1.17 times their covalent radii and 0.7 Å of both atoms' shortest: In–O 3.6 per nm² at 2.09–2.22 Å", "structure": {"cell_A": [[5.302, 5.302, 0.0], [-10.605, 5.302, 0.0], [0.0, 0.0, 53.76]], "symbols": "O W O O O O W O O W O O O O W O O W O O O O W O O W O O O O W O O W O O O O W O O W O O O O W O O W O O O O W O O W O O O O W O O W O O O O W O O W O O O O W O O W O O O O W O O W O O O O W O O W O O O O W O O W O O O O W O O W O O O O W O O W O O O O W O O W O O O O W O O W O O O O W O In Pt In In Pt In In Pt In In Pt In In Pt In In Pt In In Pt In In Pt In In Pt In In Pt In In Pt In In Pt In In Pt In In Pt In In Pt In In Pt In In Pt In In Pt In In Pt In In Pt In", "substrate_atoms": 144, "positions_from_the_learned_potential_A": [[-5.3, 7.95, 7.37], [-5.3, 7.96, 9.05], [-1.35, 6.6, 9.33], [-3.95, 6.6, 9.33], [-3.96, 9.31, 9.32], [-6.66, 4.0, 9.32], [-2.65, 5.3, 9.75], [-5.31, 7.96, 11.38], [-2.65, 5.3, 11.46], [-5.3, 7.95, 13.13], [-1.33, 6.63, 13.39], [-3.98, 6.63, 13.39], [-3.98, 9.28, 13.39], [-6.63, 3.98, 13.39], [-2.65, 5.3, 13.65], [-5.3, 7.95, 15.3], [-2.65, 5.3, 15.4], [-5.3, 7.95, 17.05], [-1.33, 6.63, 17.31], [-3.98, 6.63, 17.31], [-3.98, 9.28, 17.31], [-6.63, 3.98, 17.31], [-2.65, 5.3, 17.57], [-5.3, 7.95, 19.22], [-2.65, 5.3, 19.32], [-5.3, 7.95, 20.97], [-1.33, 6.63, 21.23], [-3.98, 6.63, 21.23], [-3.98, 9.28, 21.23], [-6.63, 3.98, 21.23], [-2.65, 5.3, 21.49], [-5.3, 7.95, 23.14], [-2.65, 5.3, 23.24], [-5.3, 7.95, 24.89], [-1.33, 6.63, 25.15], [-3.98, 6.63, 25.15], [-3.98, 9.28, 25.15], [-6.63, 3.98, 25.15], [-2.65, 5.3, 25.36], [-5.41, 8.05, 27.16], [-2.65, 5.3, 27.18], [-5.32, 7.97, 28.86], [-1.31, 6.65, 29.13], [-4.01, 6.66, 29.13], [-4.01, 9.27, 29.27], [-6.6, 3.95, 29.16], [-2.65, 5.3, 29.25], [-2.67, 5.3, 31.02], [-0.0, 2.65, 7.37], [0.01, 2.65, 9.05], [-6.66, 6.6, 9.33], [-9.25, 6.6, 9.33], [1.35, 4.01, 9.32], [3.94, 4.0, 9.32], [-7.95, 5.3, 9.75], [-0.0, 2.66, 11.38], [-7.95, 5.3, 11.46], [0.0, 2.65, 13.13], [-6.63, 6.63, 13.39], [1.33, 1.33, 13.39], [1.33, 3.98, 13.39], [-6.63, 9.28, 13.39], [-7.95, 5.3, 13.65], [0.0, 2.65, 15.3], [-7.95, 5.3, 15.4], [0.0, 2.65, 17.05], [-6.63, 6.63, 17.31], [1.33, 1.33, 17.31], [1.33, 3.98, 17.31], [-6.63, 9.28, 17.31], [-7.95, 5.3, 17.57], [0.0, 2.65, 19.22], [-7.95, 5.3, 19.32], [0.0, 2.65, 20.97], [-6.63, 6.63, 21.23], [1.33, 1.33, 21.23], [1.33, 3.98, 21.23], [-6.63, 9.28, 21.23], [-7.95, 5.3, 21.49], [0.0, 2.65, 23.14], [-7.95, 5.3, 23.24], [0.0, 2.65, 24.89], [-6.63, 6.63, 25.15], [1.33, 1.33, 25.15], [1.33, 3.98, 25.15], [-6.63, 9.28, 25.15], [-7.95, 5.3, 25.47], [0.08, 2.57, 27.16], [-7.97, 5.33, 27.25], [0.02, 2.64, 28.87], [-6.62, 6.66, 29.29], [1.32, 1.34, 29.4], [1.31, 3.95, 29.3], [-6.62, 9.27, 29.44], [-7.94, 5.29, 29.45], [-7.8, 5.14, 31.21], [-0.0, 7.95, 7.37], [-5.3, 2.65, 9.05], [-1.35, 1.3, 9.33], [1.35, 6.6, 9.33], [-3.96, 4.01, 9.32], [-1.36, 4.0, 9.32], [2.66, 5.3, 9.75], [-5.31, 2.66, 11.38], [2.65, 5.3, 11.46], [-0.0, 7.95, 13.13], [-1.33, 1.33, 13.39], [1.33, 6.63, 13.39], [-3.98, 3.98, 13.39], [-1.33, 3.98, 13.39], [2.65, 5.3, 13.65], [-0.0, 7.95, 15.3], [2.65, 5.3, 15.4], [-0.0, 7.95, 17.05], [-1.33, 1.33, 17.31], [1.33, 6.63, 17.31], [-3.98, 3.98, 17.31], [-1.33, 3.98, 17.31], [2.65, 5.3, 17.57], [-0.0, 7.95, 19.22], [2.65, 5.3, 19.32], [-0.0, 7.95, 20.97], [-1.33, 1.33, 21.23], [1.33, 6.63, 21.23], [-3.98, 3.98, 21.23], [-1.33, 3.98, 21.23], [2.65, 5.3, 21.49], [-0.0, 7.95, 23.14], [2.65, 5.3, 23.24], [-0.0, 7.95, 24.89], [-1.33, 1.33, 25.15], [1.33, 6.63, 25.15], [-3.98, 3.98, 25.15], [-1.33, 3.98, 25.15], [2.65, 5.3, 25.47], [-0.0, 7.94, 27.03], [2.68, 5.28, 27.23], [-5.3, 2.65, 28.74], [-1.3, 1.35, 29.31], [1.3, 6.65, 29.19], [-4.0, 3.95, 29.12], [-1.29, 3.95, 29.15], [2.64, 5.32, 29.51], [2.49, 5.47, 31.26], [-4.48, 3.56, 46.39], [-0.96, 7.07, 45.47], [-6.99, 4.23, 44.45], [-0.95, 7.09, 42.66], [-6.98, 4.24, 41.67], [-4.53, 3.51, 40.67], [-6.96, 4.26, 38.87], [-4.5, 3.54, 37.87], [-0.98, 7.06, 36.86], [-4.46, 3.58, 35.09], [-0.91, 7.13, 34.04], [-7.01, 4.27, 33.02], [-7.66, 6.74, 46.39], [-9.45, 4.95, 45.47], [0.43, 2.11, 44.45], [-9.43, 4.97, 42.66], [0.44, 2.12, 41.67], [-7.71, 6.7, 40.67], [0.46, 2.14, 38.87], [-7.7, 6.7, 37.88], [-9.5, 4.91, 36.9], [-7.69, 6.65, 35.1], [-9.53, 4.9, 34.13], [0.38, 2.05, 33.14], [-3.42, 7.8, 46.39], [-5.21, 6.01, 45.47], [-5.93, 8.47, 44.45], [-5.19, 6.03, 42.66], [-5.92, 8.48, 41.67], [-3.46, 7.76, 40.67], [-5.9, 8.5, 38.87], [-3.43, 7.77, 37.86], [-5.23, 6.0, 36.9], [-3.38, 7.78, 35.06], [-5.21, 6.0, 34.12], [-5.99, 8.42, 33.15], [-0.24, 4.62, 46.39], [-2.02, 2.83, 45.47], [-2.75, 5.29, 44.45], [-2.01, 2.85, 42.66], [-2.74, 5.3, 41.67], [-0.28, 4.57, 40.67], [-2.72, 5.32, 38.87], [-0.27, 4.6, 37.87], [-2.04, 2.8, 36.9], [-0.26, 4.66, 35.06], [-2.03, 2.83, 34.12], [-2.73, 5.31, 33.1], [4.0, 5.68, 46.39], [2.22, 3.89, 45.47], [1.49, 6.35, 44.45], [2.24, 3.91, 42.66], [1.5, 6.36, 41.67], [3.96, 5.63, 40.67], [1.52, 6.38, 38.87], [3.97, 5.65, 37.88], [2.18, 3.84, 36.9], [3.92, 5.65, 35.1], [2.17, 3.81, 34.15], [1.54, 6.33, 33.05]], "relaxed_positions_A": [[-5.3, 7.95, 7.37], [-5.3, 7.96, 9.05], [-1.35, 6.6, 9.33], [-3.95, 6.6, 9.33], [-3.96, 9.31, 9.32], [-6.66, 4.0, 9.32], [-2.65, 5.3, 9.75], [-5.31, 7.96, 11.38], [-2.65, 5.3, 11.46], [-5.3, 7.95, 13.13], [-1.33, 6.63, 13.39], [-3.98, 6.63, 13.39], [-3.98, 9.28, 13.39], [-6.63, 3.98, 13.39], [-2.65, 5.3, 13.65], [-5.3, 7.95, 15.3], [-2.65, 5.3, 15.4], [-5.3, 7.95, 17.05], [-1.33, 6.63, 17.31], [-3.98, 6.63, 17.31], [-3.98, 9.28, 17.31], [-6.63, 3.98, 17.31], [-2.65, 5.3, 17.57], [-5.3, 7.95, 19.22], [-2.65, 5.3, 19.32], [-5.3, 7.95, 20.97], [-1.33, 6.63, 21.23], [-3.98, 6.63, 21.23], [-3.98, 9.28, 21.23], [-6.63, 3.98, 21.23], [-2.65, 5.3, 21.49], [-5.3, 7.95, 23.14], [-2.65, 5.3, 23.24], [-5.3, 7.95, 24.89], [-1.33, 6.63, 25.15], [-3.98, 6.63, 25.15], [-3.98, 9.28, 25.15], [-6.63, 3.98, 25.15], [-2.65, 5.3, 25.41], [-5.34, 8.01, 27.08], [-2.65, 5.31, 27.18], [-5.31, 7.97, 28.79], [-1.31, 6.64, 29.18], [-4.01, 6.66, 29.16], [-4.0, 9.27, 29.21], [-6.61, 3.94, 29.18], [-2.65, 5.3, 29.32], [-2.71, 5.26, 31.07], [-0.0, 2.65, 7.37], [0.01, 2.65, 9.05], [-6.66, 6.6, 9.33], [-9.25, 6.6, 9.33], [1.35, 4.01, 9.32], [3.94, 4.0, 9.32], [-7.95, 5.3, 9.75], [-0.0, 2.66, 11.38], [-7.95, 5.3, 11.46], [0.0, 2.65, 13.13], [-6.63, 6.63, 13.39], [1.33, 1.33, 13.39], [1.33, 3.98, 13.39], [-6.63, 9.28, 13.39], [-7.95, 5.3, 13.65], [0.0, 2.65, 15.3], [-7.95, 5.3, 15.4], [0.0, 2.65, 17.05], [-6.63, 6.63, 17.31], [1.33, 1.33, 17.31], [1.33, 3.98, 17.31], [-6.63, 9.28, 17.31], [-7.95, 5.3, 17.57], [0.0, 2.65, 19.22], [-7.95, 5.3, 19.32], [0.0, 2.65, 20.97], [-6.63, 6.63, 21.23], [1.33, 1.33, 21.23], [1.33, 3.98, 21.23], [-6.63, 9.28, 21.23], [-7.95, 5.3, 21.49], [0.0, 2.65, 23.14], [-7.95, 5.3, 23.24], [0.0, 2.65, 24.89], [-6.63, 6.63, 25.15], [1.33, 1.33, 25.15], [1.33, 3.98, 25.15], [-6.63, 9.28, 25.15], [-7.96, 5.3, 25.43], [0.05, 2.62, 27.08], [-7.96, 5.31, 27.2], [0.01, 2.64, 28.79], [-6.61, 6.65, 29.19], [1.31, 1.35, 29.31], [1.31, 3.96, 29.21], [-6.61, 9.26, 29.32], [-7.95, 5.3, 29.42], [-7.84, 5.22, 31.17], [-0.0, 7.95, 7.37], [-5.3, 2.65, 9.05], [-1.35, 1.3, 9.33], [1.35, 6.6, 9.33], [-3.96, 4.01, 9.32], [-1.36, 4.0, 9.32], [2.66, 5.3, 9.75], [-5.31, 2.66, 11.38], [2.65, 5.3, 11.46], [0.0, 7.95, 13.13], [-1.33, 1.33, 13.39], [1.33, 6.63, 13.39], [-3.98, 3.98, 13.39], [-1.33, 3.98, 13.39], [2.65, 5.3, 13.65], [0.0, 7.95, 15.3], [2.65, 5.3, 15.4], [0.0, 7.95, 17.05], [-1.33, 1.33, 17.31], [1.33, 6.63, 17.31], [-3.98, 3.98, 17.31], [-1.33, 3.98, 17.31], [2.65, 5.3, 17.57], [0.0, 7.95, 19.22], [2.65, 5.3, 19.32], [0.0, 7.95, 20.97], [-1.33, 1.33, 21.23], [1.33, 6.63, 21.23], [-3.98, 3.98, 21.23], [-1.33, 3.98, 21.23], [2.65, 5.3, 21.49], [0.0, 7.95, 23.14], [2.65, 5.3, 23.24], [0.0, 7.95, 24.89], [-1.33, 1.33, 25.15], [1.33, 6.63, 25.15], [-3.98, 3.98, 25.15], [-1.33, 3.98, 25.15], [2.65, 5.3, 25.44], [-0.02, 7.93, 27.04], [2.66, 5.29, 27.2], [-5.31, 2.65, 28.75], [-1.3, 1.34, 29.19], [1.3, 6.66, 29.18], [-4.0, 3.96, 29.1], [-1.3, 3.95, 29.16], [2.64, 5.31, 29.43], [2.56, 5.43, 31.17], [-4.44, 3.58, 46.29], [-0.92, 7.09, 45.36], [-6.95, 4.25, 44.34], [-0.91, 7.12, 42.56], [-6.94, 4.27, 41.56], [-4.49, 3.54, 40.56], [-6.92, 4.29, 38.76], [-4.46, 3.55, 37.77], [-0.93, 7.06, 36.76], [-4.41, 3.57, 34.97], [-0.86, 7.12, 33.98], [-6.97, 4.27, 32.96], [-7.62, 6.76, 46.29], [-9.41, 4.97, 45.36], [0.47, 2.13, 44.34], [-9.39, 5.0, 42.56], [0.48, 2.14, 41.56], [-7.67, 6.72, 40.56], [0.5, 2.16, 38.76], [-7.66, 6.72, 37.77], [-9.45, 4.92, 36.8], [-7.64, 6.68, 34.96], [-9.48, 4.9, 34.07], [0.44, 2.05, 32.97], [-3.38, 7.82, 46.29], [-5.17, 6.03, 45.36], [-5.89, 8.49, 44.34], [-5.15, 6.06, 42.56], [-5.88, 8.51, 41.56], [-3.42, 7.78, 40.56], [-5.86, 8.53, 38.76], [-3.39, 7.79, 37.75], [-5.19, 6.01, 36.8], [-3.34, 7.8, 34.93], [-5.18, 6.01, 34.05], [-5.94, 8.42, 32.97], [-0.2, 4.64, 46.29], [-1.98, 2.85, 45.36], [-2.71, 5.31, 44.34], [-1.97, 2.88, 42.56], [-2.7, 5.33, 41.56], [-0.24, 4.6, 40.56], [-2.68, 5.35, 38.76], [-0.22, 4.61, 37.76], [-1.99, 2.8, 36.8], [-0.19, 4.64, 34.92], [-1.97, 2.8, 34.05], [-2.69, 5.3, 33.16], [4.04, 5.7, 46.29], [2.26, 3.91, 45.36], [1.53, 6.37, 44.34], [2.28, 3.94, 42.56], [1.55, 6.39, 41.56], [4.0, 5.66, 40.56], [1.56, 6.41, 38.76], [4.01, 5.66, 37.77], [2.23, 3.86, 36.8], [3.99, 5.64, 34.96], [2.22, 3.8, 34.06], [1.59, 6.32, 32.96]], "largest_force_eV_per_A": 0.044}, "notes_on_the_results": {"warnings": ["Alone, the slab of WO₃ carries a field, by which its bare levels were moved 0.13 eV.", "WO₃'s bare levels, and so the dipole, are those of its partly filled plane, and may be far from a real surface's. So may the line-up, where the crystals hardly bond.", "The Fermi level has reached r²SCAN's own conduction band, whose carriers hold it back, so the barriers are less sure. The edges are read just behind the relaxed atoms.", "A negative barrier's size isn't reliable, since the edges were corrected after the charge had settled, and the k-mesh misses the band's extremum. It means that there is little or no barrier, and that the other is about the gap."]}, "run_times": ["structure search with the learned potential PET-MAD and D3 (204 atoms): 516 s on 16 vCPUs (Intel Xeon).", "r²SCAN+rVV10 potentials and edges of a bulk crystal in our DFT code (8 atoms): 8 s on 16 vCPUs (Intel Xeon).", "HSE06 band edges of a bulk crystal in our DFT code (8 atoms): 5 s on 16 vCPUs (AMD EPYC).", "r²SCAN+rVV10 relaxation of a slab in our DFT code, 3 runs (60 to 204 atoms): 121 to 909 s each on 16 vCPUs (AMD EPYC, Intel Xeon).", "r²SCAN+rVV10 single point of a slab in our DFT code, 2 runs (144 to 204 atoms): 168 to 635 s each on 60 vCPUs (Intel Xeon).", "r²SCAN+rVV10 single point of a slab in our DFT code (60 atoms): 62 s on 16 vCPUs (AMD EPYC)."]}